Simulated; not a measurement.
{"material": "amorphous Al₅₉Si₄₁ oxynitride with 24% N", "family": "silicate, aluminate and oxynitride glasses", "design": {"Al": 59, "Mg": 0, "Sr": 0, "La": 0, "Y": 0, "Sc": 0, "Ta": 0, "Ti": 0, "nitrogen": 24}, "nominal_atomic_percent": {"Al": 23.39, "Si": 16.25, "O": 45.87, "N": 14.48}, "method": "One small cell of this glass, which a learned potential quenched from the melt. r²SCAN in the DFT code relaxed the atoms without spin, in a cell whose volume the potential had set, and HSE06 was run on the result. A gap lies between a cell's highest filled and lowest empty levels at Γ, so tail and defect states count. The formation energy is from the elements' crystals and O₂ and N₂ molecules, with no correction. The quench is many orders of magnitude faster than any real melt's, and the glass has no hydrogen or pores, so a deposited film may be denser or lighter. This composition may crystallise, unmix or lose nitrogen when it is really melted.", "check_against_measurements": "None of these values has been checked against measurements.", "atoms_in_the_cell": {"Al": 20, "N": 12, "O": 38, "Si": 13}, "shows_crystalline_order": false, "formation_energy_ev_per_atom": -2.538, "r2scan_gap_ev": 3.647, "hse06_gap_ev": 4.598, "relaxation": {"converged": true, "steps": 7, "energy_change_ev": -0.072, "largest_force_left_ev_per_angstrom": 0.026}, "structure_from_the_learned_potential": {"cubic_cell_side_angstrom": 9.971, "positions_angstrom": {"Al": [[3.375, 7.576, 6.122], [5.153, 9.764, 7.11], [1.671, 2.85, 0.032], [7.011, 2.312, 0.598], [1.991, 8.695, 0.461], [1.794, 5.754, 1.331], [5.643, 4.021, 5.197], [9.209, 7.697, 0.667], [6.642, 4.136, 7.779], [2.919, 0.346, 4.804], [5.732, 7.192, 8.427], [0.518, 8.554, 2.846], [2.092, 3.562, 5.75], [8.165, 8.857, 7.724], [7.519, 6.54, 5.962], [5.622, 0.365, 3.977], [0.635, 1.333, 4.029], [4.727, 1.971, 9.231], [6.418, 4.874, 2.153], [5.329, 9.409, 0.979]], "N": [[1.543, 4.933, 4.716], [1.811, 0.056, 3.241], [0.944, 3.713, 7.193], [8.643, 4.162, 8.357], [0.495, 4.264, 0.871], [0.47, 7.502, 4.346], [2.905, 5.821, 9.808], [6.954, 0.155, 7.192], [0.99, 7.421, 1.368], [0.352, 1.772, 9.049], [9.146, 5.672, 5.955], [7.925, 3.866, 1.303]], "O": [[2.458, 2.003, 1.325], [4.574, 9.915, 5.385], [6.248, 4.064, 3.637], [3.488, 9.466, 1.172], [2.165, 8.965, 5.832], [4.148, 1.052, 3.239], [2.712, 6.287, 7.068], [5.775, 8.251, 9.789], [6.266, 2.9, 9.036], [8.803, 2.008, 6.599], [8.907, 9.041, 9.382], [3.483, 3.31, 9.324], [5.531, 1.212, 0.723], [6.301, 2.827, 6.435], [2.169, 8.22, 8.807], [6.623, 6.588, 2.262], [1.984, 1.879, 5.154], [4.727, 8.024, 7.197], [8.618, 8.363, 2.271], [0.731, 9.887, 0.901], [9.802, 2.547, 3.128], [8.457, 6.256, 0.129], [3.76, 6.792, 4.618], [6.087, 9.134, 2.684], [6.997, 1.161, 4.626], [7.28, 7.645, 4.61], [5.143, 4.446, 1.049], [9.642, 8.547, 6.885], [8.261, 1.156, 0.745], [0.55, 6.146, 8.422], [9.332, 5.215, 3.214], [5.388, 5.39, 8.643], [4.212, 0.813, 8.117], [6.368, 5.232, 6.291], [3.83, 4.125, 5.121], [9.766, 0.015, 4.759], [2.963, 5.323, 2.55], [7.296, 7.312, 7.572]], "Si": [[0.477, 8.711, 5.535], [2.134, 6.628, 8.518], [4.241, 4.796, 9.753], [0.148, 5.848, 4.554], [2.934, 0.748, 2.171], [3.06, 5.4, 4.152], [7.293, 1.461, 6.193], [8.88, 4.722, 0.06], [9.894, 5.102, 7.336], [9.415, 3.853, 2.311], [9.526, 0.556, 9.963], [7.193, 7.856, 3.02], [9.689, 2.691, 7.778]]}}, "structure_relaxed_by_dft": {"cubic_cell_side_angstrom": 9.971, "positions_angstrom": {"Al": [[3.365, 7.572, 6.124], [5.14, 9.764, 7.123], [1.675, 2.85, 9.968], [7.035, 2.308, 0.597], [2.005, 8.684, 0.434], [1.816, 5.74, 1.329], [5.645, 4.038, 5.196], [9.224, 7.695, 0.657], [6.65, 4.142, 7.78], [2.905, 0.337, 4.816], [5.712, 7.186, 8.426], [0.549, 8.505, 2.849], [2.095, 3.565, 5.749], [8.158, 8.866, 7.72], [7.511, 6.554, 5.97], [5.606, 0.362, 3.976], [0.627, 1.333, 4.038], [4.749, 1.964, 9.23], [6.425, 4.874, 2.149], [5.327, 9.406, 0.983]], "N": [[1.529, 4.937, 4.738], [1.782, 0.043, 3.237], [0.948, 3.72, 7.205], [8.64, 4.174, 8.344], [0.506, 4.263, 0.862], [0.456, 7.509, 4.366], [2.916, 5.819, 9.805], [6.944, 0.162, 7.195], [1.006, 7.414, 1.362], [0.348, 1.772, 9.025], [9.131, 5.678, 5.954], [7.934, 3.871, 1.304]], "O": [[2.475, 1.994, 1.287], [4.567, 9.931, 5.392], [6.275, 4.078, 3.645], [3.487, 9.465, 1.172], [2.151, 8.966, 5.841], [4.125, 1.043, 3.239], [2.71, 6.276, 7.064], [5.745, 8.254, 9.78], [6.293, 2.889, 9.035], [8.778, 2.037, 6.593], [8.908, 9.043, 9.379], [3.512, 3.31, 9.299], [5.558, 1.208, 0.722], [6.279, 2.833, 6.441], [2.178, 8.203, 8.785], [6.63, 6.587, 2.248], [1.991, 1.881, 5.147], [4.716, 8.03, 7.199], [8.631, 8.341, 2.273], [0.758, 9.89, 0.871], [9.82, 2.557, 3.123], [8.468, 6.249, 0.141], [3.737, 6.793, 4.615], [6.089, 9.133, 2.682], [6.972, 1.182, 4.62], [7.277, 7.647, 4.606], [5.128, 4.434, 1.067], [9.632, 8.504, 6.9], [8.294, 1.158, 0.752], [0.548, 6.136, 8.433], [9.347, 5.228, 3.201], [5.393, 5.383, 8.652], [4.202, 0.82, 8.125], [6.363, 5.244, 6.298], [3.832, 4.128, 5.109], [9.767, 0.064, 4.851], [2.949, 5.311, 2.569], [7.286, 7.319, 7.588]], "Si": [[0.461, 8.721, 5.556], [2.132, 6.612, 8.51], [4.244, 4.792, 9.761], [0.141, 5.852, 4.564], [2.911, 0.741, 2.165], [3.044, 5.401, 4.167], [7.274, 1.469, 6.194], [8.897, 4.718, 0.049], [9.883, 5.112, 7.333], [9.426, 3.863, 2.311], [9.546, 0.55, 9.952], [7.197, 7.849, 3.012], [9.682, 2.699, 7.765]]}}, "run_times": ["a learned potential's quench at 7 K/ps in LAMMPS, 4 melts to a run, 4 runs (401 atoms): 4,777 to 6,137 s each on 4 vCPUs (AMD EPYC).", "a learned potential's quench of 6 small cells in LAMMPS (83 atoms): 345 s on 4 vCPUs (AMD EPYC).", "r²SCAN relaxation, 6 runs (78 to 83 atoms): 15 to 49 s each on 16 vCPUs (AMD EPYC).", "r²SCAN single point, 6 runs (78 to 83 atoms): 5 to 12 s each on 16 vCPUs (AMD EPYC, Intel Xeon).", "HSE06 single point, 6 runs (78 to 83 atoms): 12 to 23 s each on 16 vCPUs (AMD EPYC)."]}